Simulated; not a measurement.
{"formula": "MoPd6Pt2", "space_group": "C2/m", "property": "orbital make-up of the electronic states", "method": {"name": "r²SCAN, with Löwdin's projections of the states", "program": "our DFT code", "known_error": "In our tests on 61 crystals, our DFT code and VASP agreed within 0.05 eV on a centre and 1 point on a share nine times in ten, but another choice of orbitals often changes a share by 10 to 60% of itself, and typically moves a centre by 0.1 eV, or by 0.3 for an early metal's d and 0.7 for a metal's p."}, "notes": ["Our DFT code projects the states on free atoms' orbitals, made orthogonal by Löwdin's method, and our own script averages over energy, so counts and shares are approximate.", "A shell's centre is the mean energy of the middle 80% of its filled states, over all its element's atoms, and its marks are the means around their 10% and 90% points. Its count includes its share of the bonds, so a formally empty shell has one too.", "Energies are from the Fermi level, and states are counted down to −12 eV, or −17 for Mo 4d. A shell may have gaps between its marks, so its centre is a mean and needn't be a level. Weight in a distant band can pull a mark far out, and the centre too.", "Densities of states are of both spins, and are converged to about 5%, except beside narrow peaks and in dips. Those at the Fermi level are averaged over about 0.1 eV, so beside a steep edge they take in its tail.", "The rest of the states lies in shells that aren't named, such as most elements' outer s, or in no orbital, as between the atoms. Most metals' empty p shells aren't projected on, so their neighbours' counts and shares take in part of that weight.", "These states are calculated without spin–orbit coupling, which would split Pt 5d."], "values": {"filled_shells": {"Mo 4d": {"electrons_per_atom": 4.9, "centre_eV": -3.41, "lower_mark_eV": -5.7, "upper_mark_eV": -0.7}, "Pd 4d": {"electrons_per_atom": 9.2, "centre_eV": -2.93, "lower_mark_eV": -5.2, "upper_mark_eV": -0.8}, "Pt 5d": {"electrons_per_atom": 8.9, "centre_eV": -3.44, "lower_mark_eV": -5.5, "upper_mark_eV": -0.8}}, "states_at_the_fermi_level_per_eV_per_atom": 0.77, "mean_states_per_eV_per_atom_in_ranges_from_the_fermi_level": {"−1.5 to 0 eV": 1.27, "−0.3 to 0 eV": 1.05, "0 to 0.3 eV": 0.75, "0 to 1.5 eV": 0.73}, "shares_at_the_fermi_level_percent": {"Pd 4d": 55, "Pt 5d": 20, "Mo 4d": 14, "the rest": 11}, "states_at_the_fermi_level_per_eV_per_atom_of_its_element": {"Mo 4d": 1.0, "Pd 4d": 0.63, "Pt 5d": 0.68}}, "structure": {"cell": {"a": 11.74, "b": 3.889, "c": 6.204, "beta": 108.23}, "sites": [["Mo", "2a", 0, 0, 0], ["Pd", "4i", 0.1111, 0, 0.6724], ["Pd", "4i", 0.2205, 0, 0.3297], ["Pd", "4i", 0.3369, 0, 0.9968], ["Pt", "4i", 0.4473, 0, 0.676]], "relaxed_in": "r²SCAN", "starting_structure": "a guess, made by putting other elements into another crystal's structure, and relaxing or resizing it with learned potentials"}, "ground_state": {"method": "r²SCAN", "program": "our DFT code", "energy_above_hull_meV_per_atom": 0, "magnetic_order": "none"}, "notes_on_the_results": {"notes": ["Within 1.5 eV of the Fermi level the density of states, per eV and atom and averaged over about 0.1 eV, is highest (1.60) at −1.20 eV. Within 1.5 eV of the Fermi level it is lowest (0.39) at the upper end of that range."]}, "run_times": {"this_property": ["Our DFT code, r²SCAN single point with density of states (9 atoms, 600 k-points, 3,564-point k-mesh for the density of states): 49 s on 16 vCPUs (AMD EPYC)."]}}